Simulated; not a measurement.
{"series": "Ta at the grain boundaries of Mo (bcc)", "what_changes": "the boundary", "about": "These values are gathered from the members' own records, and the series may have further members that aren't given here. A pair of members is compared in the methods that have both. The methods disagree on it if two put it in opposite orders, each by more than any stated margin, and it's otherwise too close to tell if one is within that margin. Signs are counted likewise. A percentage is null where the mean size is within the margin. Agreement between methods doesn't show that they're right.", "quantities": [{"quantity": "segregation energy, in eV: the guest's lowest form at the boundary less its lowest in the bulk, so negative where it's bound", "methods_and_checks": ["r²SCAN relaxations, from a learned potential's search, with the other methods as single points on those structures, scaled to their own lattices. They're at 0 K, with one guest in a small periodic cell. In our tests on 14 cases in metals, twice the area moved the lowest segregation energy by 0.04 eV on average (6% of the mean size, and at most 0.20 eV), and the change in the work of separation by 0.05 eV on average (5% of the mean size, and at most 0.39 eV). Harder searches on other potentials found a form over 0.05 eV lower, in the bulk or at the boundary, in none of 40 random cases, and on the faces in 1 of 40. This sort missed its lab check, of segregation energies in metals. Differences between guests' enthalpies in one metal were off by 0.43 eV, or 139% of their measured size. The median of three of our higher-energy boundaries stood for a polycrystal. Ours is the lowest site's energy at 0 K, while a measurement is made hot, and averages over many sites."], "members": [{"member": "Σ3 (112)[1-10] symmetric tilt boundary", "r²SCAN": 0.03, "PBEsol": 0.04, "RPBE": 0.03}, {"member": "Σ3 (110) twist boundary", "r²SCAN": 0.06, "PBEsol": 0.06, "RPBE": 0.06}, {"member": "Σ5 (310)[001] symmetric tilt boundary", "r²SCAN": 0.03, "PBEsol": 0.01, "RPBE": 0.01}, {"member": "Σ13 (431)[-111] symmetric tilt boundary", "r²SCAN": -0.21, "PBEsol": -0.21, "RPBE": -0.2}, {"member": "Σ11 (332)[1-10] symmetric tilt boundary", "r²SCAN": -0.11, "PBEsol": -0.11, "RPBE": -0.11}, {"member": "Σ13 (510)[001] symmetric tilt boundary", "r²SCAN": -0.35, "PBEsol": -0.36, "RPBE": -0.35}, {"member": "Σ7 (321)[-111] symmetric tilt boundary", "r²SCAN": -0.16, "PBEsol": -0.18, "RPBE": -0.16}, {"member": "Σ3 (111)[1-10] symmetric tilt boundary", "r²SCAN": 0.02, "PBEsol": 0.03, "RPBE": 0.03}, {"member": "Σ11 (113)[1-10] symmetric tilt boundary", "r²SCAN": -0.42, "PBEsol": -0.42, "RPBE": -0.4}, {"member": "Σ17 (530)[001] symmetric tilt boundary", "r²SCAN": -0.1, "PBEsol": -0.08, "RPBE": -0.08}, {"member": "Σ9 (114)[1-10] symmetric tilt boundary", "r²SCAN": -0.4, "PBEsol": -0.41, "RPBE": -0.39}, {"member": "Σ19 (116)[1-10] symmetric tilt boundary", "r²SCAN": -0.21, "PBEsol": -0.25, "RPBE": -0.2}, {"member": "Σ5 (210)[001] symmetric tilt boundary", "r²SCAN": -0.13, "PBEsol": -0.13, "RPBE": -0.13}, {"member": "Σ9 (221)[1-10] symmetric tilt boundary", "r²SCAN": -0.37, "PBEsol": -0.35, "RPBE": -0.34}, {"member": "Σ5 (001) twist boundary", "r²SCAN": -0.06, "PBEsol": -0.04, "RPBE": -0.05}], "agreement": {"margin": 0.05, "all methods": {"on_each_member's_sign": {"agree": 11, "disagree": 0, "too_close_to_tell": 4}, "on_each_pair's_order": {"agree": 82, "disagree": 0, "too_close_to_tell": 23}}, "PBEsol against r²SCAN": {"on_each_member's_sign": {"agree": 11, "disagree": 0, "too_close_to_tell": 4}, "on_each_pair's_order": {"agree": 83, "disagree": 0, "too_close_to_tell": 22}, "mean_difference": -0.00133, "mean_absolute_difference_as_percent_of_the_mean_size": 6.8, "mean_absolute_difference_in_changes_between_members_as_percent_of_their_mean_size": 9.9}, "RPBE against r²SCAN": {"on_each_member's_sign": {"agree": 11, "disagree": 0, "too_close_to_tell": 4}, "on_each_pair's_order": {"agree": 83, "disagree": 0, "too_close_to_tell": 22}, "mean_difference": 0.00667, "mean_absolute_difference_as_percent_of_the_mean_size": 5.3, "mean_absolute_difference_in_changes_between_members_as_percent_of_their_mean_size": 6.6}}}, {"quantity": "change in the ideal work of separation, in eV for each guest, when the boundary is parted into two free faces, with the guest in its lowest form on or just under either face", "methods_and_checks": ["r²SCAN relaxations, from a learned potential's search, with the other methods as single points on those structures, scaled to their own lattices. They're at 0 K, with one guest in a small periodic cell. In our tests on 14 cases in metals, twice the area moved the lowest segregation energy by 0.04 eV on average (6% of the mean size, and at most 0.20 eV), and the change in the work of separation by 0.05 eV on average (5% of the mean size, and at most 0.39 eV). Harder searches on other potentials found a form over 0.05 eV lower, in the bulk or at the boundary, in none of 40 random cases, and on the faces in 1 of 40. This sort passed its lab check, of the sign of a guest's effect on cohesion in metals. Most of those measurements are loose, and the size of the change is unchecked."], "members": [{"member": "Σ3 (112)[1-10] symmetric tilt boundary", "r²SCAN": -0.01, "PBEsol": -0.03, "RPBE": -0.01}, {"member": "Σ3 (110) twist boundary", "r²SCAN": -0.04, "PBEsol": -0.08, "RPBE": -0.04}, {"member": "Σ5 (310)[001] symmetric tilt boundary", "r²SCAN": -0.02, "PBEsol": 0.0, "RPBE": -0.01}, {"member": "Σ13 (431)[-111] symmetric tilt boundary", "r²SCAN": 0.23, "PBEsol": 0.23, "RPBE": 0.23}, {"member": "Σ11 (332)[1-10] symmetric tilt boundary", "r²SCAN": 0.11, "PBEsol": 0.11, "RPBE": 0.11}, {"member": "Σ13 (510)[001] symmetric tilt boundary", "r²SCAN": 0.4, "PBEsol": 0.45, "RPBE": 0.41}, {"member": "Σ7 (321)[-111] symmetric tilt boundary", "r²SCAN": 0.19, "PBEsol": 0.2, "RPBE": 0.19}, {"member": "Σ3 (111)[1-10] symmetric tilt boundary", "r²SCAN": -0.09, "PBEsol": -0.09, "RPBE": -0.08}, {"member": "Σ11 (113)[1-10] symmetric tilt boundary", "r²SCAN": 0.48, "PBEsol": 0.47, "RPBE": 0.46}, {"member": "Σ17 (530)[001] symmetric tilt boundary", "r²SCAN": 0.09, "PBEsol": 0.04, "RPBE": 0.09}, {"member": "Σ9 (114)[1-10] symmetric tilt boundary", "r²SCAN": 0.45, "PBEsol": 0.45, "RPBE": 0.44}, {"member": "Σ19 (116)[1-10] symmetric tilt boundary", "r²SCAN": 0.3, "PBEsol": 0.34, "RPBE": 0.29}, {"member": "Σ5 (210)[001] symmetric tilt boundary", "r²SCAN": 0.11, "PBEsol": 0.12, "RPBE": 0.12}, {"member": "Σ9 (221)[1-10] symmetric tilt boundary", "r²SCAN": 0.31, "PBEsol": 0.29, "RPBE": 0.29}, {"member": "Σ5 (001) twist boundary", "note": "The host's moves on the faces count from a stored cell, which moves by up to 0.5 Å with no guest.", "r²SCAN": 0.18, "PBEsol": 0.12, "RPBE": 0.17}], "agreement": {"margin": 0.05, "all methods": {"on_each_member's_sign": {"agree": 11, "disagree": 0, "too_close_to_tell": 4}, "on_each_pair's_order": {"agree": 88, "disagree": 0, "too_close_to_tell": 17}}, "PBEsol against r²SCAN": {"on_each_member's_sign": {"agree": 11, "disagree": 0, "too_close_to_tell": 4}, "on_each_pair's_order": {"agree": 88, "disagree": 0, "too_close_to_tell": 17}, "mean_difference": -0.00467, "mean_absolute_difference_as_percent_of_the_mean_size": 11.0, "mean_absolute_difference_in_changes_between_members_as_percent_of_their_mean_size": 16.3}, "RPBE against r²SCAN": {"on_each_member's_sign": {"agree": 12, "disagree": 0, "too_close_to_tell": 3}, "on_each_pair's_order": {"agree": 90, "disagree": 0, "too_close_to_tell": 15}, "mean_difference": -0.002, "mean_absolute_difference_as_percent_of_the_mean_size": 3.7, "mean_absolute_difference_in_changes_between_members_as_percent_of_their_mean_size": 5.3}}}]}